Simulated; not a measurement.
{"material": "amorphous Si₈₆Mg₁₄ oxynitride with 17% N", "family": "silicate, aluminate and oxynitride glasses", "design": {"Al": 0, "Mg": 14, "Sr": 0, "La": 0, "Y": 0, "Sc": 0, "Ta": 0, "Ti": 0, "nitrogen": 17}, "nominal_atomic_percent": {"Si": 31.68, "Mg": 5.16, "O": 52.42, "N": 10.74}, "method": "One small cell of this glass, which a learned potential quenched from the melt. r²SCAN in the DFT code relaxed the atoms without spin, in a cell whose volume the potential had set, and HSE06 was run on the result. A gap lies between a cell's highest filled and lowest empty levels at Γ, so tail and defect states count. The formation energy is from the elements' crystals and O₂ and N₂ molecules, with no correction. The quench is many orders of magnitude faster than any real melt's, and the glass has no hydrogen or pores, so a deposited film may be denser or lighter. This composition may crystallise, unmix or lose nitrogen when it is really melted.", "check_against_measurements": "None of these values has been checked against measurements.", "atoms_in_the_cell": {"Mg": 4, "N": 8, "O": 40, "Si": 24}, "shows_crystalline_order": false, "formation_energy_ev_per_atom": -2.532, "r2scan_gap_ev": 3.558, "hse06_gap_ev": 4.451, "relaxation": {"converged": true, "steps": 6, "energy_change_ev": -0.137, "largest_force_left_ev_per_angstrom": 0.038}, "structure_from_the_learned_potential": {"cubic_cell_side_angstrom": 10.081, "positions_angstrom": {"Mg": [[6.451, 1.424, 1.532], [4.057, 9.169, 2.941], [8.412, 1.908, 9.199], [0.662, 1.7, 7.447]], "N": [[0.604, 5.608, 6.968], [6.547, 1.698, 8.19], [2.349, 8.282, 2.132], [3.545, 4.683, 5.282], [6.387, 4.53, 8.822], [1.225, 6.827, 4.41], [2.147, 7.877, 7.041], [5.971, 7.085, 9.483]], "O": [[2.663, 8.83, 9.483], [8.287, 0.719, 0.704], [8.8, 5.535, 5.01], [4.284, 1.067, 2.288], [2.235, 0.404, 7.299], [8.412, 10.042, 5.388], [9.23, 1.942, 3.748], [0.982, 1.43, 5.412], [8.46, 5.497, 0.273], [4.583, 3.257, 7.397], [2.032, 3.305, 7.221], [0.681, 3.974, 4.629], [5.481, 7.894, 1.631], [1.881, 5.446, 2.062], [3.104, 3.286, 1.108], [6.139, 5.813, 4.904], [6.885, 0.692, 3.265], [3.504, 1.899, 5.504], [2.67, 9.426, 4.845], [10.011, 6.96, 1.836], [9.284, 0.567, 7.866], [4.87, 6.27, 7.141], [7.071, 3.802, 6.359], [2.196, 0.795, 0.867], [0.111, 7.108, 9.164], [8.114, 8.181, 0.666], [1.668, 4.788, 9.474], [0.339, 9.249, 0.525], [6.15, 5.254, 1.397], [1.798, 2.135, 3.058], [9.901, 3.206, 8.405], [9.158, 9.519, 2.9], [3.776, 5.829, 0.451], [4.549, 9.582, 7.751], [3.936, 7.311, 4.886], [6.017, 9.839, 9.91], [7.452, 6.304, 7.142], [9.542, 8.206, 6.878], [7.381, 2.997, 0.68], [7.126, 9.192, 7.585]], "Si": [[8.341, 0.537, 3.872], [2.443, 0.725, 5.682], [7.133, 4.507, 0.291], [0.561, 7.233, 7.576], [8.593, 9.541, 6.925], [0.355, 5.474, 5.223], [6.45, 8.381, 0.328], [6.174, 3.235, 7.67], [0.979, 4.299, 8.065], [1.946, 9.261, 0.812], [2.57, 4.782, 0.756], [7.411, 5.329, 5.807], [9.31, 6.837, 0.407], [2.415, 7.769, 5.307], [0.632, 2.449, 4.128], [4.606, 5.913, 5.525], [3.441, 3.393, 6.272], [5.202, 6.401, 0.818], [1.404, 6.93, 2.612], [2.985, 9.12, 7.946], [6.011, 0.127, 8.232], [9.069, 9.577, 1.293], [2.916, 1.846, 1.877], [6.154, 6.091, 8.117]]}}, "structure_relaxed_by_dft": {"cubic_cell_side_angstrom": 10.081, "positions_angstrom": {"Mg": [[6.533, 1.506, 1.619], [4.084, 9.19, 2.925], [8.409, 1.921, 9.222], [0.666, 1.701, 7.464]], "N": [[0.6, 5.596, 6.974], [6.579, 1.698, 8.161], [2.349, 8.287, 2.119], [3.541, 4.697, 5.266], [6.379, 4.522, 8.812], [1.24, 6.814, 4.407], [2.157, 7.867, 7.048], [5.979, 7.063, 9.464]], "O": [[2.656, 8.861, 9.479], [8.272, 0.73, 0.734], [8.807, 5.55, 4.994], [4.255, 1.079, 2.338], [2.237, 0.402, 7.283], [8.441, 10.03, 5.406], [9.2, 1.932, 3.749], [0.952, 1.425, 5.423], [8.446, 5.503, 0.247], [4.589, 3.238, 7.359], [2.033, 3.298, 7.205], [0.665, 3.965, 4.644], [5.47, 7.887, 1.597], [1.865, 5.441, 2.072], [3.113, 3.29, 1.14], [6.141, 5.817, 4.881], [6.883, 0.645, 3.3], [3.481, 1.904, 5.462], [2.639, 9.421, 4.848], [10.008, 6.965, 1.839], [9.298, 0.562, 7.894], [4.875, 6.224, 7.129], [7.058, 3.821, 6.344], [2.186, 0.807, 0.883], [0.132, 7.095, 9.181], [8.123, 8.196, 0.662], [1.687, 4.755, 9.48], [0.325, 9.269, 0.514], [6.128, 5.233, 1.398], [1.763, 2.124, 3.066], [9.907, 3.207, 8.414], [9.184, 9.526, 2.902], [3.755, 5.849, 0.467], [4.555, 9.579, 7.741], [3.956, 7.34, 4.896], [6.016, 9.83, 9.902], [7.462, 6.299, 7.123], [9.55, 8.2, 6.907], [7.415, 3.024, 0.693], [7.131, 9.19, 7.581]], "Si": [[8.345, 0.506, 3.889], [2.424, 0.737, 5.666], [7.112, 4.512, 0.277], [0.563, 7.219, 7.588], [8.608, 9.542, 6.947], [0.353, 5.466, 5.228], [6.449, 8.368, 0.296], [6.173, 3.23, 7.648], [0.994, 4.279, 8.068], [1.925, 9.279, 0.808], [2.568, 4.778, 0.773], [7.41, 5.335, 5.788], [9.292, 6.836, 0.41], [2.424, 7.765, 5.316], [0.598, 2.437, 4.135], [4.612, 5.907, 5.511], [3.447, 3.401, 6.243], [5.2, 6.392, 0.788], [1.405, 6.937, 2.612], [2.992, 9.132, 7.938], [6.022, 0.142, 8.227], [9.063, 9.594, 1.303], [2.9, 1.853, 1.905], [6.167, 6.077, 8.088]]}}, "run_times": ["a learned potential's quench at 7 K/ps in LAMMPS, 4 melts to a run, 4 runs (396 to 404 atoms): 3,945 to 4,197 s each on 4 vCPUs (AMD EPYC).", "a learned potential's quench of 6 small cells in LAMMPS (79 atoms): 207 s on 4 vCPUs (AMD EPYC).", "r²SCAN relaxation, 6 runs (76 to 84 atoms): 22 to 76 s each on 16 vCPUs (AMD EPYC, Intel Xeon).", "r²SCAN single point, 6 runs (76 to 84 atoms): 6 to 9 s each on 16 vCPUs (AMD EPYC).", "HSE06 single point, 6 runs (76 to 84 atoms): 13 to 40 s each on 16 vCPUs (AMD EPYC, Intel Xeon)."]}